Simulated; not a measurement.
{"reaction": "Ru(C2H5)Cp(CO)2 + AlH3 → RuHCp(CO)2 + AlH2(C2H5)", "what": "Exchange of ligands in the gas: C2H5 on Ru changes places with H on the Al of AlH3.", "abbreviations": {"Cp": "cyclopentadienyl, C5H5"}, "about": "One reaction of two uncharged molecules in the gas. The first is a precursor for atomic layer or chemical vapour deposition, a fragment of one or the product of its earlier exchanges, and the other a co-reactant, etchant, by-product or radical that it may meet. Such reactions run where doses overlap, and are only analogues of those on a surface. The reaction was listed by rule, so the same pair may react faster in another way, and its molecules may never have been made. Each is taken as a monomer, though some, such as BH3 and many of Al's, dimerise. Formulas show which atoms are joined, and no multiple bonds.", "method": {"program": "PySCF 2.15.1, in Gaussian basis sets with density fitting. Elements beyond Kr have scalar-relativistic core potentials, and lighter ones no relativity.", "search": "The learned potential OrbMol-v2 searched each molecule's shapes, conformers and spins. It sought the path from random guesses with the bonds half made, and by drawing the free molecules together, and followed each saddle down on both sides. Isomers of one complex are taken to interconvert freely.", "structures": "The lowest few forms of each molecule and the lowest path's saddles were relaxed in ωB97X-D3(BJ), in def2-TZVP with def2-SVP on C and H. So were that path's intermediates, and the reactants' complex and the deepest one where the potential binds them by over 34 kJ/mol, in one whole spin. That functional also gave the harmonic vibrations (by finite differences), the dipoles, the Mayer bond orders and the Hirshfeld charges, whose free atoms are spherical, spin-restricted Hartree–Fock ones.", "energies": "Single points on those structures in def2-TZVPD, with no counterpoise correction. ωB97M-V is the main method, and each molecule has the spin that is lowest in it. Open shells are unrestricted, and so is a singlet saddle, pair's complex or molecule with a partly filled d shell, where ωB97X-D3(BJ) finds that lower. Those states were tested for stability only in that functional, from which the others start. The d⁰ molecules of Cr, Ru and Os were tested too, unless a doubt says otherwise, but are taken as open shells only where all four functionals prefer that by 8 kJ/mol or more, since exact exchange favours it. Other singlet molecules are restricted and untested. r²SCAN has no exact exchange, and usually puts barriers too low. Spin–orbit coupling is left out, but for the levels of free O, OH and halogen atoms, which are from separate first-order PBE0 runs in our DFT code.", "thermal_terms": "Ideal gases at 1 bar, of rigid rotors with unscaled harmonic vibrations, each in one conformer. The entropy of modes under about 100 cm⁻¹ is damped by Grimme's formula. All the methods share these terms.", "rates": "Transition-state theory from the free reactants over each saddle, with Eckart's tunnelling. That is in series with their meeting, as hard spheres 5 Å across, and with the products' parting, by detailed balance with such a meeting (or for a single product, with its falling apart at kT/h). They're forward rates, in the limit of high pressure, with any complex in a steady state. An error of 10 kJ/mol changes one eightfold at 300 °C. The shared entropies' error can be tenfold too, and isn't in the spread."}, "known_errors": ["Against measurements on small molecules, ωB97M-V missed three of our five marks. Its reaction enthalpies are off by 7 kJ/mol on average (8%) in 27 cases with no transition metal, which passed, and by 20 (24%) in 14 with one, which missed. Its 16 rates of abstraction are off threefold on average, which passed. Its 12 other rates are off twentyfold, and their changes between like cases by 106%, which missed. The worst are its only two of transition metals: Ti(NMe2)4 with NH3 is ten million times too slow, for no known reason, and Fe(CO)4 with H2, which changes spin, 20,000 times too fast. Its 20 activation energies are off by 7 kJ/mol (42%), which missed. In that order CCSD(T), which lacks that Ti case, is off by 6%, 16%, elevenfold, eightfold and 21%. Four more cases have no calculated rate. Nearly all the rates are of silanes and germanes, and none is of Mo, W, Ru, Rh or Ir, nor of an exchange between centres, a silylation, an addition to an oxo or a transfer of O.", "In 47 random cases with a rate, most of them small, a separate search from other random starts gave one over ten times higher in 1 (2%), by 300,000 times, and over ten times lower in 2.", "DFT refines only the potential's lowest saddle for a stage, unless that fails. "], "molecules": {"Ru(C2H5)Cp(CO)2": {"spin": "singlet", "reacting_bonds": ["Ru–C 2.13 Å, order 0.91"], "charges_e": ["Ru +0.33"], "dipole_D": 2.94, "symmetry_number": 1}, "AlH3": {"spin": "singlet", "reacting_bonds": ["Al–H 1.59 Å, order 0.95"], "charges_e": ["Al +0.49"], "dipole_D": 0.0, "symmetry_number": 6}, "RuHCp(CO)2": {"spin": "singlet", "reacting_bonds": ["Ru–H 1.58 Å, order 0.82"], "charges_e": ["Ru +0.26"], "dipole_D": 3.16, "symmetry_number": 1}, "AlH2(C2H5)": {"spin": "singlet", "reacting_bonds": ["Al–C 1.95 Å, order 1.03"], "charges_e": ["Al +0.51"], "dipole_D": 0.8, "symmetry_number": 1}}, "reaction_enthalpy_at_298_K_kJ_mol": {"ωB97M-V": -60.3, "PW6B95-D3(BJ)": -57.8, "PBE0-D3(BJ)": -60.9, "r²SCAN-D4": -58.3, "range": "3.1 kJ/mol, 5% of their mean size", "signs": "agree"}, "of_which_zero_point_kJ_mol": 2.3, "reaction_entropy_at_298_K_J_mol_K": 34.9, "ωB97M-V_reaction_free_energy_at_1_bar_kJ_mol": {"100 °C": -73.4, "200 °C": -77.0, "300 °C": -80.5, "400 °C": -84.1}, "paths": [{"whole_spin": "singlet", "tries": 224, "path": "The lowest found. A lower one may exist.", "stages": [{"imaginary_mode_cm-1": "453i", "enthalpy_over_the_free_reactants_at_298_K_kJ_mol": {"ωB97M-V": 95.8, "PW6B95-D3(BJ)": 82.7, "PBE0-D3(BJ)": 89.4, "r²SCAN-D4": 88.0, "range": "13.1 kJ/mol, 15% of their mean size", "signs": "agree"}, "of_which_zero_point_kJ_mol": 5.3, "entropy_at_298_K_J_mol_K": -157.7, "parting": ["Ru–C 2.83 Å, order 0.23", "Al–H 1.64 Å, order 0.65"], "forming": ["Ru–H 2.35 Å, order 0.22", "Al–C 2.09 Å, order 0.74"], "other_bonds_between_the_two": ["Ru–Al 2.93 Å, order 0.24"], "charge_on_the_first_reactants_atoms_e": 0.39, "structure_Å": "Ru 0.00 0.00 0.00; C -2.57 -0.61 1.01; H -3.61 -0.29 1.24; H -2.72 -1.25 0.13; C -2.12 -1.42 2.23; H -2.86 -2.18 2.52; H -1.16 -1.95 2.07; H -1.98 -0.76 3.11; C 1.67 -0.72 1.26; H 1.84 -1.78 1.42; C 2.15 0.06 0.15; H 2.83 -0.29 -0.63; C 1.76 1.43 0.38; H 1.97 2.28 -0.28; C 0.94 1.46 1.51; H 0.39 2.32 1.89; C 0.87 0.12 2.06; H 0.31 -0.16 2.96; C -0.40 -1.76 -0.47; O -0.55 -2.86 -0.73; C -0.28 0.57 -1.79; O -0.37 0.93 -2.86; Al -2.41 1.46 0.80; H -2.19 1.99 2.31; H -3.74 1.87 0.01; H -1.17 2.03 -0.11"}], "lowest_complexes_found": [{"what": "the products' complex", "enthalpy_over_the_free_reactants_at_298_K_kJ_mol": {"ωB97M-V": -121.8, "PW6B95-D3(BJ)": -120.8, "PBE0-D3(BJ)": -122.8, "r²SCAN-D4": -115.3, "range": "7.5 kJ/mol, 6% of their mean size", "signs": "agree"}, "entropy_at_298_K_J_mol_K": -142.2, "parting": ["Ru–C 3.99 Å, order 0.00", "Al–H 1.94 Å, order 0.20"], "forming": ["Ru–H 1.61 Å, order 0.68", "Al–C 1.97 Å, order 1.00"], "other_bonds_between_the_two": ["Ru–Al 2.92 Å, order 0.22"], "charge_on_the_first_reactants_atoms_e": 0.18}, {"what": "the reactants' complex", "enthalpy_over_the_free_reactants_at_298_K_kJ_mol": {"ωB97M-V": -34.6, "PW6B95-D3(BJ)": -38.0, "PBE0-D3(BJ)": -39.5, "r²SCAN-D4": -45.8, "range": "11.2 kJ/mol, 28% of their mean size", "signs": "agree"}, "entropy_at_298_K_J_mol_K": -130.5, "parting": ["Ru–C 2.13 Å, order 0.91", "Al–H 1.60 Å, order 0.95"], "forming": ["Ru–H 4.33 Å, order 0.00", "Al–C 5.30 Å, order 0.00"], "other_bonds_between_the_two": ["O–Al 2.13 Å, order 0.30"], "charge_on_the_first_reactants_atoms_e": 0.23}]}], "rates": {"°C": [100, 200, 300, 400], "log10_rate_constant_cm3_per_molecule_and_s": {"ωB97M-V": [-28.0, -25.0, -23.0, -21.6], "PW6B95-D3(BJ)": [-26.2, -23.6, -21.8, -20.6], "PBE0-D3(BJ)": [-27.1, -24.3, -22.4, -21.1], "r²SCAN-D4": [-26.9, -24.2, -22.3, -21.0], "range": [1.8, 1.4, 1.2, 1.0]}, "ωB97M-V_log10_chance_per_collision": [-18.6, -15.7, -13.8, -12.4], "ωB97M-V_limited_at_300_°C_by": "a saddle", "ωB97M-V_tunnelling_factor_at_the_highest_saddle": [1.1, 1.1, 1.1, 1.0]}, "run_times": ["search over shapes, conformers and spins, with the learned potential OrbMol-v2, 4 runs (4 to 22 atoms): 13 to 219 s each on 4 vCPUs (AMD EPYC, Intel Xeon).", "ωB97X-D3(BJ) relaxations and vibrations, and single points in four functionals, in PySCF, 2 runs (16 to 22 atoms): 1,424 to 4,046 s each on 8 vCPUs (AMD EPYC).", "ωB97X-D3(BJ) relaxations and vibrations, and single points in four functionals, in PySCF, 2 runs (4 to 10 atoms): 15 to 173 s each on 4 vCPUs (AMD EPYC).", "search for a reaction's path, with the learned potential OrbMol-v2, 2 runs (26 atoms): 1,909 to 2,597 s each on 16 vCPUs (AMD EPYC).", "ωB97X-D3(BJ) saddle search and vibrations, and single points in four functionals, in PySCF (26 atoms): 2,456 s on 16 vCPUs (AMD EPYC).", "ωB97X-D3(BJ) relaxation of a complex, its vibrations, and single points in four functionals, in PySCF, 2 runs (26 atoms): 3,623 to 4,873 s each on 16 vCPUs (AMD EPYC)."]}